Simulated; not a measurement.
{"material": "C2/m NbAs₂(001) on Pm-3m BaZrO₃(110)", "family": "metals on semiconductors and insulators", "design": {"substrate": "BaZrO3", "film": "NbAs2", "fit": 1}, "method": "One abrupt interface between two stoichiometric slabs in vacuum, at 0 K, with the film strained to the substrate. Indices are on the axes of each space group's standard setting. Each crystal was relaxed beforehand in r²SCAN+rVV10 in VASP. The learned potential PET-MAD ranked its faces and endings, and with D3 chose the arrangement, and but for magnetic metals and some other magnets set the film's thinning and inner displacements and each slab's far face, which DFT holds as they are. r²SCAN+rVV10 in our DFT code (PAW, 480 eV, dipole correction) relaxed up to 6 Å on each side of the interface, and the same atoms of each slab alone, for up to three pairs of endings. The values are those of the pair with the highest work of separation less the cost of its two cuts, which is the potential's less what the bare slabs gain in DFT. Band edges are those of the unstrained bulk crystals in HSE06, plus any spin–orbit shift from r²SCAN in VASP, lined up by the atoms' potentials in each slab's middle, and followed to the interface along any field there.", "check_against_measurements": {"summary": "The barriers were compared with published measurements on 249 pairs, whatever face was measured and with a pair's two barriers related by its measured gap, and were 0.45 eV off for electrons and 0.53 for holes (root mean square), with the largest misses on wide gaps. Their differences between two substrates under one metal beat predicting none, though for electrons only narrowly without the gaps of over 5 eV, but those between two metals on one substrate didn't: they were 0.44 eV off against 0.38, though 70% of those measured at 0.2 eV or more had the right sign. The works were compared with those of 62 pairs, mostly from liquid drops on ceramics or glass and then raised by 28% (the median by which the solid metals' calculated surface energies exceed their liquids' measured surface tensions), and were 0.76 J/m² too high on average, most of all on nitrides, SiC and diamond, and their differences were worse than predicting none (1.04 against 0.54 J/m²). The dipole is unchecked. Where two metals' barriers were calculated to differ by 0.65 eV or more, the measured difference was typically a third of that, so a ranking of metals is the calculation's, and may not hold in real contacts. The 25 electron barriers that were calculated at 0.6 eV or less, with 1.5 eV or more for holes, were 0.5 eV too low on average. About a fifth of the library was added after this comparison: most of its magnets, ordered alloys and semimetals, every crystal of over 24 atoms, and those with Pr, Nd or a noble gas. Eleven electron barriers with those metals, seven of them Cr's, were then 0.77 eV off, or 0.43 without Cr on BN, which was 2.2 eV too low. Three more were stopped unfinished.", "properties": {"electron barrier": {"bar": "missed, with an error in a change of substrate of 0.63 eV, against a bar of 0.40 and 1.31 for predicting no change", "least_change_taken_as_resolved": "0.65 eV"}, "hole barrier": {"bar": "missed, with an error in a change of substrate of 0.80 eV, against a bar of 0.40 and 1.71 for predicting no change", "least_change_taken_as_resolved": "0.8 eV"}}, "failed": {"a barrier's change between two metals on one substrate": "an error of 0.44 eV, against a bar of 0.40 and 0.38 for predicting no change", "work of separation": "an error in a change of 1.04 J/m², against a bar of 0.45 and 0.54 for predicting no change"}}, "known_limit": "Against measurements of liquid metals on crystals with a gap, this method's works of separation did worse than predicting no change. They are those of ideal, clean faces, and can be many times the measured ones, above all on diamond, SiC and nitrides.", "warnings": ["Nothing tests how far the two crystals would react in time, or whether this interface could be grown. Other faces, endings or oxygen contents can give very different values."], "caution": "Some of these results are doubtful; see the notes after them.", "substrate": {"formula": "BaZrO3", "space_group": "Pm-3m", "lattice_lengths_A": [4.195, 4.195, 4.195], "face": "(110)", "cells_in_the_ending": 1, "outer_planes_before_relaxing": "O, BaZrO at 1.5 Å, O₂ at 3.0 Å (the cut goes through a plane of O₂, and leaves it partly filled, with O)", "on_the_relaxed_bare_face": "each element's outermost atom lies at a depth of 0.0 Å for O, 1.0 Å for Ba and 1.1 Å for Zr", "hse06_gap_eV": 4.68, "r2scan_rvv10_gap_without_spin_orbit_coupling_eV": 3.74, "spin_orbit_coupling_included": true, "bare_ionisation_energy_eV": 7.0, "bare_electron_affinity_eV": 2.32}, "film": {"formula": "NbAs2", "space_group": "C2/m", "lattice_lengths_A": [9.362, 3.405, 7.82], "face": "(001)", "cells_in_the_ending": 1, "outer_planes_before_relaxing": "Nb, As at 0.6 Å, As at 2.1 Å, Nb at 2.7 Å", "on_the_relaxed_bare_face": "each element's outermost atom lies at a depth of 0.0 Å for As and 0.3 Å for Nb", "note": "The lattice lengths are the unstrained crystal's, and the bare levels the strained film's.", "bare_work_function_eV": 4.0}, "fit": "6 cells of NbAs₂(001) on 4 of BaZrO₃(110), with [110] along [1-12], in 99.5 Å² and 212 atoms; the film is strained by +3.5% and +0.6% in the plane and −1.3% along its normal", "values": {"electron_barrier_eV": 0.59, "hole_barrier_eV": 4.09, "work_of_separation_J_per_m2": 1.51, "shortest_distance_across_A": 2.0, "interface_dipole_eV": 1.09}, "standard_errors": {}, "definitions": {"electron_barrier_eV": "The substrate's conduction edge less the Fermi level.", "hole_barrier_eV": "The Fermi level less the substrate's valence edge.", "work_of_separation_J_per_m2": "The energy to part the interface into two relaxed slabs, with the film still strained.", "shortest_distance_across_A": "The shortest distance between an atom of the substrate and one of the film.", "interface_dipole_eV": "How far joining raises the film's levels against the substrate's, from where a common vacuum level puts them."}, "search": ["the learned potential PET-MAD, with D3's dispersion, relaxed 48 placings of 3 pairs of endings, and has a work of separation of 1.72 J/m² for this one", "BaZrO₃ ends, before relaxing and in one cell of its face, in O, BaZrO at 1.5 Å, O₂ at 3.0 Å (the cut goes through a plane of O₂, and leaves it partly filled, with O)", "NbAs₂ ends, before relaxing and in one cell of its face, in Nb, As at 0.6 Å, As at 2.1 Å, Nb at 2.7 Å"], "other_endings": ["in the same DFT with NbAs₂ ending in As, Nb at 1.9 Å, As at 2.5 Å, which ranks 0.56 J/m² behind: electron barrier 1.03 eV, hole barrier 3.65 eV, dipole +1.82 eV and work of separation 1.03 J/m², with a bare work function of 5.17 eV for NbAs₂ and As–O nearest across (its joined cell's furthest atom, of As, moved 1.62 Å; less sure, for a rearranged joined cell and a rearranged bare slab)", "in the same DFT with NbAs₂ ending in As, As at 0.4 Å, Nb at 2.3 Å, As at 2.9 Å, which ranks 0.88 J/m² behind: electron barrier 0.51 eV, hole barrier 4.17 eV, dipole +2.29 eV and work of separation 0.63 J/m², with a bare work function of 5.12 eV for NbAs₂ and As–O nearest across (its joined cell's furthest atom, of As, moved 0.59 Å)"], "bonding": "shortest distance across 2.00 Å (Nb–O, the film's atom first); contacts within 1.17 times their covalent radii and 0.7 Å of both atoms' shortest: Nb–O 7.0 per nm² at 2.00–2.35 Å, As–Zr 2.0 per nm² at 2.85–2.97 Å, As–Ba 3.0 per nm² at 3.46–3.53 Å", "structure": {"cell_A": [[8.389, 5.932, 0.0], [-8.389, 5.932, 0.0], [0.0, 0.0, 48.0]], "symbols": "O Ba Zr O O O Ba Zr O O O Ba Zr O O O Ba Zr O O O Ba Zr O O O Ba Zr O O O Ba Zr O O O Ba Zr O O O Ba Zr O O O Ba Zr O O O Ba Zr O O O Ba Zr O O O Ba Zr O O O Ba Zr O O O Ba Zr O O O Ba Zr O O O Ba Zr O O O Ba Zr O O O Ba Zr O O O Ba Zr O O O Ba Zr O O O Ba Zr O O O Ba Zr O O O Ba Zr O O O Ba Zr O O O Ba Zr O O O Ba Zr O O O Ba Zr O O As As Nb As As Nb As As Nb As As Nb As As Nb As As Nb As As Nb As As Nb As As Nb As As Nb As As Nb As As Nb As As Nb As As Nb As As Nb As As Nb As As Nb As As Nb As As Nb As As Nb As As Nb As As Nb As As Nb As As Nb", "substrate_atoms": 140, "positions_from_the_learned_potential_A": [[6.29, 4.79, 7.41], [-4.19, 5.99, 8.4], [-2.1, 9.12, 8.47], [-4.19, 8.73, 8.35], [-2.1, 7.27, 9.79], [-2.1, 10.19, 10.12], [4.2, 2.97, 11.45], [-2.1, 5.97, 11.4], [-4.19, 5.91, 11.4], [-2.1, 10.38, 12.9], [-2.1, 7.42, 12.9], [-4.19, 5.93, 14.38], [-2.1, 8.9, 14.38], [-4.19, 8.9, 14.38], [-2.1, 7.42, 15.87], [-2.1, 10.38, 15.87], [-4.19, 8.9, 17.35], [-2.1, 5.93, 17.35], [-4.19, 5.93, 17.35], [6.29, 4.45, 18.83], [-2.1, 7.42, 18.83], [-4.19, 5.93, 20.32], [-2.1, 8.9, 20.32], [-4.19, 8.9, 20.32], [-2.1, 7.42, 21.8], [-2.1, 10.38, 21.8], [4.14, 3.01, 23.24], [-2.08, 5.95, 23.21], [-4.2, 5.94, 23.32], [-1.93, 10.23, 24.64], [-1.97, 7.31, 24.86], [-4.19, 6.09, 26.02], [-2.09, 8.91, 26.19], [-4.18, 8.85, 26.07], [6.27, 4.68, 27.26], [2.1, 4.79, 7.41], [0.0, 0.05, 8.4], [2.1, 3.19, 8.47], [0.0, 2.8, 8.35], [-6.29, 7.27, 9.79], [2.1, 4.26, 10.12], [0.0, 2.97, 11.45], [-6.29, 5.97, 11.4], [0.0, 11.85, 11.4], [2.1, 4.45, 12.9], [-6.29, 7.42, 12.9], [0.0, 0.0, 14.38], [2.1, 2.97, 14.38], [0.0, 2.97, 14.38], [2.1, 1.48, 15.87], [2.1, 4.45, 15.87], [-0.0, 2.97, 17.35], [-6.29, 5.93, 17.35], [0.0, 0.0, 17.35], [2.1, 4.45, 18.83], [2.1, 1.48, 18.83], [0.0, 0.0, 20.32], [2.1, 2.97, 20.32], [-0.0, 2.97, 20.32], [2.1, 1.48, 21.8], [2.1, 4.45, 21.8], [0.06, 2.98, 23.22], [-6.32, 5.97, 23.3], [0.01, 0.02, 23.23], [1.99, 4.31, 24.66], [2.02, 1.48, 24.88], [8.37, 5.94, 26.22], [2.13, 3.11, 26.42], [-0.12, 3.04, 26.5], [2.32, 5.03, 27.18], [-6.29, 4.79, 7.41], [0.0, 5.99, 8.4], [2.1, 9.12, 8.47], [0.0, 8.73, 8.35], [2.1, 7.27, 9.79], [2.1, 10.19, 10.12], [0.0, 8.91, 11.45], [2.1, 5.97, 11.4], [0.0, 5.91, 11.4], [2.1, 10.38, 12.9], [2.1, 7.42, 12.9], [0.0, 5.93, 14.38], [2.1, 8.9, 14.38], [0.0, 8.9, 14.38], [2.1, 7.42, 15.87], [2.1, 10.38, 15.87], [-0.0, 8.9, 17.35], [2.1, 5.93, 17.35], [0.0, 5.93, 17.35], [-6.29, 4.45, 18.83], [2.1, 7.42, 18.83], [0.0, 5.93, 20.32], [2.1, 8.9, 20.32], [-0.0, 8.9, 20.32], [2.1, 7.42, 21.8], [2.1, 10.38, 21.8], [0.06, 8.88, 23.24], [2.08, 5.95, 23.32], [-0.01, 5.9, 23.23], [1.97, 10.36, 24.83], [1.96, 7.37, 24.85], [0.05, 5.87, 26.15], [2.21, 9.08, 26.45], [0.09, 8.64, 26.73], [-5.89, 5.01, 27.58], [-2.09, 4.79, 7.41], [4.2, 5.99, 8.4], [-2.1, 3.19, 8.47], [4.2, 8.73, 8.35], [6.29, 7.27, 9.79], [-2.1, 4.26, 10.12], [-4.19, 2.97, 11.45], [6.29, 5.97, 11.4], [4.2, 5.91, 11.4], [-2.1, 4.45, 12.9], [6.29, 7.42, 12.9], [4.19, 5.93, 14.38], [-2.1, 2.97, 14.38], [4.19, 8.9, 14.38], [6.29, 7.42, 15.87], [-2.1, 4.45, 15.87], [4.19, 8.9, 17.35], [6.29, 5.93, 17.35], [4.19, 5.93, 17.35], [-2.1, 4.45, 18.83], [6.29, 7.42, 18.83], [4.19, 5.93, 20.32], [-2.1, 2.97, 20.32], [4.19, 8.9, 20.32], [6.29, 7.42, 21.8], [-2.1, 4.45, 21.8], [4.11, 8.91, 23.2], [6.33, 5.91, 23.21], [4.21, 5.92, 23.32], [-2.09, 4.44, 24.73], [6.42, 7.28, 24.84], [4.34, 5.94, 26.02], [-2.18, 2.99, 26.05], [4.12, 8.67, 25.89], [-2.76, 3.95, 27.69], [-4.43, 7.22, 40.59], [3.53, 3.67, 40.17], [-3.91, 7.97, 38.13], [-2.32, 10.22, 37.66], [3.34, 3.39, 36.08], [-4.86, 6.63, 35.54], [-2.57, 9.85, 33.69], [-3.97, 7.86, 33.34], [2.52, 2.13, 31.47], [4.02, 4.45, 31.0], [-4.11, 7.5, 29.26], [-2.56, 9.86, 29.07], [-0.24, 10.19, 40.59], [-0.66, 0.7, 40.17], [0.28, 10.93, 38.13], [-6.51, 7.26, 37.66], [7.53, 6.36, 36.08], [-0.66, 9.6, 35.54], [-6.76, 6.88, 33.69], [0.2, 10.82, 33.32], [6.65, 5.19, 31.48], [-0.12, 1.42, 30.8], [0.01, 10.59, 29.5], [-6.61, 6.64, 28.96], [1.16, 3.27, 40.59], [0.74, 5.64, 40.17], [1.68, 4.01, 38.13], [3.28, 6.27, 37.66], [0.54, 5.37, 36.08], [0.73, 2.67, 35.54], [3.02, 5.9, 33.69], [1.61, 3.88, 33.31], [-0.29, 4.13, 31.47], [1.22, 6.4, 30.88], [1.45, 3.38, 29.37], [2.86, 5.69, 29.01], [5.35, 6.23, 40.59], [-3.46, 2.68, 40.17], [5.88, 6.98, 38.13], [-0.92, 3.3, 37.66], [4.74, 8.33, 36.08], [4.93, 5.64, 35.54], [-1.17, 2.93, 33.69], [5.78, 6.89, 33.34], [3.89, 7.17, 31.47], [-2.87, 3.42, 30.98], [5.48, 6.65, 29.34], [-1.12, 3.05, 28.91], [-1.64, 5.25, 40.59], [-2.06, 7.62, 40.17], [-1.12, 5.99, 38.13], [0.48, 8.25, 37.66], [-2.25, 7.34, 36.08], [-2.06, 4.65, 35.54], [0.23, 7.87, 33.69], [-1.16, 5.86, 33.34], [-3.06, 6.18, 31.48], [-1.48, 8.42, 31.01], [-1.29, 5.72, 29.47], [0.05, 8.02, 28.87], [2.56, 8.21, 40.59], [-6.25, 4.65, 40.17], [3.08, 8.95, 38.13], [-3.71, 5.28, 37.66], [1.94, 10.31, 36.08], [2.13, 7.62, 35.54], [-3.97, 4.91, 33.69], [3.01, 8.84, 33.33], [1.1, 9.08, 31.45], [-5.67, 5.39, 31.06], [2.7, 8.38, 29.2], [-4.0, 4.8, 29.09]], "relaxed_positions_A": [[6.29, 4.79, 7.41], [-4.19, 5.99, 8.4], [-2.1, 9.12, 8.47], [-4.19, 8.73, 8.35], [-2.1, 7.27, 9.79], [-2.1, 10.19, 10.12], [4.2, 2.97, 11.45], [-2.1, 5.97, 11.4], [-4.19, 5.91, 11.4], [-2.1, 10.38, 12.9], [-2.1, 7.42, 12.9], [-4.19, 5.93, 14.38], [-2.1, 8.9, 14.38], [-4.19, 8.9, 14.38], [-2.1, 7.42, 15.87], [-2.1, 10.38, 15.87], [-4.19, 8.9, 17.35], [-2.1, 5.93, 17.35], [-4.19, 5.93, 17.35], [6.29, 4.45, 18.83], [-2.1, 7.42, 18.83], [-4.19, 5.93, 20.32], [-2.1, 8.9, 20.32], [-4.19, 8.9, 20.32], [-2.1, 7.42, 21.8], [-2.1, 10.38, 21.8], [4.14, 3.0, 23.31], [-2.09, 5.96, 23.23], [-4.2, 5.93, 23.31], [-1.88, 10.27, 24.66], [-2.01, 7.33, 24.84], [-4.23, 6.14, 26.09], [-2.04, 8.9, 26.25], [-4.2, 8.87, 26.1], [6.22, 4.7, 27.26], [2.1, 4.79, 7.41], [0.0, 0.05, 8.4], [2.1, 3.19, 8.47], [0.0, 2.8, 8.35], [-6.29, 7.27, 9.79], [2.1, 4.26, 10.12], [0.0, 2.97, 11.45], [-6.29, 5.97, 11.4], [0.0, 11.85, 11.4], [2.1, 4.45, 12.9], [-6.29, 7.42, 12.9], [0.0, 0.0, 14.38], [2.1, 2.97, 14.38], [0.0, 2.97, 14.38], [2.1, 1.48, 15.87], [2.1, 4.45, 15.87], [0.0, 2.97, 17.35], [-6.29, 5.93, 17.35], [0.0, 0.0, 17.35], [2.1, 4.45, 18.83], [2.1, 1.48, 18.83], [0.0, 0.0, 20.32], [2.1, 2.97, 20.32], [0.0, 2.97, 20.32], [2.1, 1.48, 21.8], [2.1, 4.45, 21.8], [0.08, 2.97, 23.27], [-6.32, 5.97, 23.32], [0.02, 0.02, 23.18], [2.02, 4.33, 24.66], [2.02, 1.49, 24.84], [8.36, 5.96, 26.24], [2.12, 3.13, 26.45], [-0.07, 3.06, 26.41], [2.31, 5.09, 27.19], [-6.29, 4.79, 7.41], [0.0, 5.99, 8.4], [2.1, 9.12, 8.47], [0.0, 8.73, 8.35], [2.1, 7.27, 9.79], [2.1, 10.19, 10.12], [0.0, 8.91, 11.45], [2.1, 5.97, 11.4], [0.0, 5.91, 11.4], [2.1, 10.38, 12.9], [2.1, 7.42, 12.9], [0.0, 5.93, 14.38], [2.1, 8.9, 14.38], [0.0, 8.9, 14.38], [2.1, 7.42, 15.87], [2.1, 10.38, 15.87], [0.0, 8.9, 17.35], [2.1, 5.93, 17.35], [0.0, 5.93, 17.35], [-6.29, 4.45, 18.83], [2.1, 7.42, 18.83], [0.0, 5.93, 20.32], [2.1, 8.9, 20.32], [0.0, 8.9, 20.32], [2.1, 7.42, 21.8], [2.1, 10.38, 21.8], [0.06, 8.88, 23.3], [2.09, 5.94, 23.33], [-0.01, 5.93, 23.21], [1.96, 10.38, 24.85], [1.97, 7.38, 24.86], [0.03, 5.87, 26.12], [2.2, 9.05, 26.44], [0.09, 8.66, 26.62], [-5.89, 4.99, 27.63], [-2.09, 4.79, 7.41], [4.2, 5.99, 8.4], [-2.1, 3.19, 8.47], [4.2, 8.73, 8.35], [6.29, 7.27, 9.79], [-2.1, 4.26, 10.12], [-4.19, 2.97, 11.45], [6.29, 5.97, 11.4], [4.2, 5.91, 11.4], [-2.1, 4.45, 12.9], [6.29, 7.42, 12.9], [4.19, 5.93, 14.38], [-2.1, 2.97, 14.38], [4.19, 8.9, 14.38], [6.29, 7.42, 15.87], [-2.1, 4.45, 15.87], [4.19, 8.9, 17.35], [6.29, 5.93, 17.35], [4.19, 5.93, 17.35], [-2.1, 4.45, 18.83], [6.29, 7.42, 18.83], [4.19, 5.93, 20.32], [-2.1, 2.97, 20.32], [4.19, 8.9, 20.32], [6.29, 7.42, 21.8], [-2.1, 4.45, 21.8], [4.11, 8.91, 23.21], [6.33, 5.9, 23.24], [4.21, 5.93, 23.3], [-2.03, 4.45, 24.72], [6.43, 7.3, 24.83], [4.32, 5.98, 26.06], [-2.17, 2.99, 26.04], [4.13, 8.71, 25.85], [-2.78, 4.01, 27.65], [-4.48, 7.2, 40.63], [3.49, 3.64, 40.21], [-3.96, 7.94, 38.17], [-2.36, 10.2, 37.7], [3.29, 3.36, 36.12], [-4.9, 6.6, 35.58], [-2.62, 9.82, 33.73], [-4.05, 7.79, 33.36], [2.46, 2.08, 31.47], [4.01, 4.41, 31.05], [-4.18, 7.45, 29.29], [-2.62, 9.8, 29.03], [-0.29, 10.16, 40.63], [-0.71, 0.67, 40.21], [0.24, 10.91, 38.17], [-6.56, 7.23, 37.7], [7.49, 6.33, 36.12], [-0.71, 9.57, 35.58], [-6.81, 6.86, 33.73], [0.11, 10.76, 33.34], [6.57, 5.13, 31.47], [-0.19, 1.39, 30.84], [-0.09, 10.53, 29.49], [-6.68, 6.52, 28.98], [1.11, 3.24, 40.63], [0.69, 5.62, 40.21], [1.63, 3.99, 38.17], [3.23, 6.24, 37.7], [0.5, 5.34, 36.12], [0.69, 2.65, 35.58], [2.98, 5.87, 33.73], [1.54, 3.82, 33.33], [-0.36, 4.11, 31.47], [1.14, 6.41, 30.94], [1.34, 3.25, 29.31], [2.72, 5.54, 29.1], [5.31, 6.21, 40.63], [-3.5, 2.65, 40.21], [5.83, 6.95, 38.17], [-0.96, 3.28, 37.7], [4.69, 8.31, 36.12], [4.88, 5.61, 35.58], [-1.22, 2.9, 33.73], [5.69, 6.83, 33.37], [3.82, 7.1, 31.47], [-2.94, 3.39, 31.02], [5.37, 6.56, 29.36], [-1.27, 3.06, 28.93], [-1.68, 5.22, 40.63], [-2.11, 7.59, 40.21], [-1.16, 5.96, 38.17], [0.43, 8.22, 37.7], [-2.3, 7.32, 36.12], [-2.11, 4.63, 35.58], [0.18, 7.85, 33.73], [-1.24, 5.8, 33.36], [-3.13, 6.11, 31.48], [-1.55, 8.39, 31.01], [-1.33, 5.7, 29.47], [-0.0, 8.0, 28.86], [2.51, 8.19, 40.63], [-6.3, 4.63, 40.21], [3.03, 8.93, 38.17], [-3.76, 5.25, 37.7], [1.89, 10.28, 36.12], [2.09, 7.59, 35.58], [-4.01, 4.88, 33.73], [2.92, 8.79, 33.34], [1.01, 9.06, 31.46], [-5.72, 5.39, 31.1], [2.62, 8.29, 29.15], [-4.07, 4.67, 29.09]], "largest_force_eV_per_A": 0.1}, "notes_on_the_results": {"warnings": ["BaZrO₃'s bare levels, and so the dipole, are those of its partly filled plane, and may be far from a real surface's. So may the line-up, where the crystals hardly bond.", "NbAs₂ has few states at its Fermi level, which its faces, strain or doping can therefore move, and it's calculated without spin–orbit coupling.", "Alone, the slab of NbAs₂ has rearranged, moving an atom of Nb by 1.3 Å. Its bare levels are that slab's, and the work is measured against it."]}, "run_times": ["structure search with the learned potential PET-MAD and D3 (212 atoms): 550 s on 16 vCPUs (AMD EPYC).", "r²SCAN+rVV10 potentials and edges of a bulk crystal in our DFT code (5 atoms): 5 s on 16 vCPUs (AMD EPYC).", "HSE06 band edges of a bulk crystal in our DFT code (5 atoms): 5 s on 16 vCPUs (AMD EPYC).", "r²SCAN+rVV10 relaxation of a slab in our DFT code, 7 runs (72 to 212 atoms): 132 to 1,645 s each on 16 vCPUs (Intel Xeon).", "r²SCAN+rVV10 single point of a slab in our DFT code, 3 runs (212 atoms): 468 to 743 s each on 60 vCPUs (Intel Xeon).", "r²SCAN+rVV10 single point of a slab in our DFT code, 4 runs (72 to 140 atoms): 119 to 388 s each on 16 vCPUs (Intel Xeon)."]}